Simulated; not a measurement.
{"formula": "CmPtP", "space_group": "P-6m2", "property": "magnetic ground state among collinear orders", "method": {"name": "r²SCAN", "program": "dft", "known_error": "On compounds of Ce, Yb and the actinides in our tests, it told rightly whether a magnet has a net moment or is an antiferromagnet in 29 of 41, and gave moments to 30 of 43 that have no magnetic order."}, "notes": ["The moments are spins alone, and a site's is that within a sphere whose radius is about 0.4 of its atom's shortest bond.", "The values with spin–orbit coupling rest on a further run, with no atom moved and the spins started along c. All the others leave it out.", "The polarisation is averaged over about 0.1 eV.", "Nearly all the compounds of Cm from which the hull is built are copies of like elements' compounds, so a missing competing phase is likelier than usual.", "r²SCAN can choose the wrong magnetic order in a metal."], "caution": "Some of these results are doubtful; see the notes after them.", "structure": {"cell": {"a": 4.15, "c": 3.988}, "sites": [["Cm", "1a", 0, 0, 0], ["Pt", "1d", "1/3", "2/3", 0.5], ["P", "1f", "2/3", "1/3", 0.5]], "relaxed_in": "r²SCAN", "starting_structure": "a guess, made by putting other elements into another crystal's structure, with its cell estimated from like compounds, by learned potentials and a fit to DFT's volumes"}, "values": {"magnetic_order": "ferromagnetic", "kind_of_order_is_decided_in_this_method": true, "net_moment_μB_per_formula_unit": 7.17, "magnetisation_T": 1.4, "site_moments_μB": {"Cm": 6.88, "P": -0.04}, "spin_polarisation_at_fermi_level_percent": 39, "with_spin_orbit": {"sizes_of_spin_moments_μB": {"Cm": 6.71}, "net_spin_moment_μB_per_formula_unit": 6.98}, "without_it_on_the_same_k_points": {"sizes_of_spin_moments_μB": {"Cm": 6.89}, "net_spin_moment_μB_per_formula_unit": 7.18}, "list_of_orders": [{"order": "parallel spins", "energy_meV_per_magnetic_atom": 0}, {"order": "spins opposed in none of the Cm–Cm pairs at 3.99 Å, 1/3 at 4.15 Å and 2/3 at 7.19 Å", "energy_meV_per_magnetic_atom": 15.5}, {"order": "spins opposed in none of the Cm–Cm pairs at 3.99 Å, 2/3 at 4.15 Å and 1/3 at 7.19 Å", "energy_meV_per_magnetic_atom": 22}, {"order": "spins opposed in all of the Cm–Cm pairs at 3.99 Å, 2/3 at 4.15 Å and 1/3 at 7.19 Å", "energy_meV_per_magnetic_atom": 25}]}, "ground_state": {"method": "r²SCAN", "program": "dft", "energy_above_hull_meV_per_atom": 0}, "notes_on_the_results": {"notes": ["By their coarse meshes of k-points, the list's energies can be several meV off.", "This is the lowest state found from seven collinear starts. The list's distances and energies, per Cm, are from rougher runs with fewer k-points, on the structure relaxed from parallel spins. With the two compared states relaxed and with the full k-points, the best other state of short period (spins opposed in all of the pairs at 3.99 Å, 2/3 at 4.15 Å and 2/3 at 7.19 Å) lies 23 meV per Cm higher. An order that turns over less often, as with two layers up and two down, or unevenly, as with one spin in four, lies closer to parallel spins, at +18.7 meV per Cm with the full k-points, but isn't counted as the best other state. The list leaves out further states, from +26 up."]}}